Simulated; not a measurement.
{"formula": "La2HfCo", "space_group": "Pnma", "property": "orbital make-up of the electronic states", "method": {"name": "r²SCAN, with Löwdin's projections of the states", "program": "our DFT code", "known_error": "In our tests on 61 crystals, our DFT code and VASP agreed within 0.05 eV on a centre and 1 point on a share nine times in ten, but another choice of orbitals often changes a share by 10 to 60% of itself, and typically moves a centre by 0.1 eV, or by 0.3 for an early metal's d and 0.7 for a metal's p."}, "notes": ["Our DFT code projects the states on free atoms' orbitals, made orthogonal by Löwdin's method, and our own script averages over energy, so counts and shares are approximate.", "A shell's centre is the mean energy of the middle 80% of its filled states, over all its element's atoms, and its marks are the means around their 10% and 90% points. Its count includes its share of the bonds, so a formally empty shell has one too.", "Energies are from the Fermi level, and states are counted down to −12 eV, or −17 for La 5d and Hf 5d. A shell may have gaps between its marks, so its centre is a mean and needn't be a level. Weight in a distant band can pull a mark far out, and the centre too.", "Densities of states are of both spins, and are converged to about 5%, except beside narrow peaks and in dips. Those at the Fermi level are averaged over about 0.1 eV, so beside a steep edge they take in its tail.", "The rest of the states lies in shells that aren't named, such as most elements' outer s, or in no orbital, as between the atoms. Most metals' empty p shells aren't projected on, so their neighbours' counts and shares take in part of that weight.", "The d shell of La is wide enough to take in part of the neighbours' states, so its weight in the filled states and at the Fermi level can be too high.", "The f shell of La is empty in the free atom, so its count is mixed in from other states, and its weight in the filled states and at the Fermi level depends much on the projection.", "These states are calculated without spin–orbit coupling, which would split Hf 5d."], "values": {"filled_shells": {"La 5d": {"electrons_per_atom": 2.4, "centre_eV": -1.52, "lower_mark_eV": -3.2, "upper_mark_eV": -0.3}, "La 4f": {"electrons_per_atom": 0.2, "centre_eV": -1.17, "lower_mark_eV": -2.4, "upper_mark_eV": -0.2}, "Hf 5d": {"electrons_per_atom": 2.7, "centre_eV": -1.54, "lower_mark_eV": -2.8, "upper_mark_eV": -0.3}, "Co 3d": {"electrons_per_atom": 7.9, "centre_eV": -1.81, "lower_mark_eV": -2.4, "upper_mark_eV": -1.0}}, "states_at_the_fermi_level_per_eV_per_atom": 1.08, "mean_states_per_eV_per_atom_in_ranges_from_the_fermi_level": {"−1.5 to 0 eV": 1.09, "−0.3 to 0 eV": 1.06, "0 to 0.3 eV": 1.25, "0 to 1.5 eV": 1.28}, "shares_at_the_fermi_level_percent": {"La 5d": 43, "Hf 5d": 27, "Co 3d": 13, "La 4f": 5, "the rest": 11}, "states_at_the_fermi_level_per_eV_per_atom_of_its_element": {"La 5d": 0.93, "La 4f": 0.11, "Hf 5d": 1.18, "Co 3d": 0.57}}, "structure": {"cell": {"a": 6.683, "b": 9.872, "c": 6.312}, "sites": [["La", "8d", 0.1886, 0.0703, 0.1771], ["Hf", "4c", 0.0586, 0.25, 0.6794], ["Co", "4c", 0.3848, 0.25, 0.484]], "relaxed_in": "r²SCAN", "starting_structure": "a guess, made by putting other elements into a known structure and scaling its cell"}, "ground_state": {"method": "r²SCAN", "program": "our DFT code", "energy_above_hull_meV_per_atom": 305, "magnetic_order": "none"}, "notes_on_the_results": {"notes": ["Within 1.5 eV of the Fermi level the density of states, per eV and atom and averaged over about 0.1 eV, is highest (2.39) at the lower end of that range. Within 1.5 eV of the Fermi level it is lowest (0.77) at −1.00 eV."]}, "run_times": {"this_property": ["Our DFT code, r²SCAN single point with density of states (16 atoms, 144 k-points, 770-point k-mesh for the density of states): 62 s on 16 vCPUs (AMD EPYC)."]}}